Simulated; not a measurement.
{"material": "Fm-3m CeO₂(110) on P2₁/m Bi₂In₄S₉(001)", "family": "junctions of semiconductors and insulators", "design": {"substrate": "Bi2In4S9", "film": "CeO2", "fit": 1}, "method": "One abrupt interface between two stoichiometric slabs in vacuum, at 0 K, with the film strained to the substrate. Indices are on the axes of each space group's standard setting. Each crystal was relaxed beforehand in r²SCAN+rVV10 in VASP. The learned potential PET-MAD ranked its faces and endings, and with D3 chose the arrangement, and but for magnetic metals and some other magnets set the film's thinning and inner displacements and each slab's far face, which DFT holds as they are. r²SCAN+rVV10 in our DFT code (PAW, 480 eV, dipole correction) relaxed up to 6 Å on each side of the interface, and the same atoms of each slab alone, for up to three pairs of endings. The values are those of the pair with the highest work of separation less the cost of its two cuts, which is the potential's less what the bare slabs gain in DFT. Band edges are those of the unstrained bulk crystals in HSE06, plus any spin–orbit shift, lined up by the atoms' potentials in each slab's middle, and followed to the interface along any field there. The spin–orbit shifts of Bi₂In₄S₉ are HSE06's own, on that build. They're how far the whole zone's edges move, against the mean potential, when the coupling is turned on. The spin–orbit shifts of CeO₂ are from r²SCAN in VASP.", "check_against_measurements": {"summary": "The valence offsets were compared with published measurements on 103 pairs, whatever face was measured, and the conduction offsets on 40, many of them derived from measured gaps. They were 0.91 and 0.93 eV off (root mean square). Half of the valence offsets were within 0.38 eV, but 19 missed by over 1 eV, and the worst by 3.9 eV. Sorted afterwards, those with a face that is said to be made neutral by a partly filled plane, or with a warning of a field, did no better than predicting no change, and those with a gap of over 6 eV were about 1.2 eV off. The work and the dipole are unchecked. About a fifth of the library was added after this comparison: most of its magnets, ordered alloys and semimetals, every crystal of over 24 atoms, and those with Pr, Nd or a noble gas.", "properties": {"valence offset": {"bar": "missed, with a mean error in a change of 0.92 eV, against a bar of 0.35 and 1.76 for predicting no change", "least_change_taken_as_resolved": "0.95 eV"}, "conduction offset": {"bar": "missed, with a mean error in a change of 0.70 eV, against a bar of 0.35 and 1.42 for predicting no change", "least_change_taken_as_resolved": "0.95 eV"}}}, "known_limit": "Our DFT code often warns that a k-mesh, which is shifted off Γ, lacks the crystal's symmetry. For 107 bulk crystals with that warning, the HSE06 gaps were within 0.1 eV of VASP's. Its effect on the slabs is untested.", "warnings": ["Only those faces of Bi₂In₄S₉ that have small cells were tried, so it may have one of lower energy.", "Nothing tests how far the two crystals would react in time, or whether this interface could be grown. Other faces, endings or oxygen contents can give very different values."], "caution": "Some of these results are doubtful; see the notes after them.", "substrate": {"formula": "Bi2In4S9", "space_group": "P2_1/m", "lattice_lengths_A": [11.127, 3.925, 16.244], "face": "(001)", "cells_in_the_ending": 1, "outer_planes_before_relaxing": "Bi, InS₂ at 0.3 Å, S at 0.7 Å, S at 2.6 Å", "on_the_relaxed_bare_face": "each element's outermost atom lies at a depth of 0.0 Å for S, 0.4 Å for Bi and 0.9 Å for In", "hse06_gap_eV": 2.17, "r2scan_rvv10_gap_without_spin_orbit_coupling_eV": 2.06, "spin_orbit_coupling_included": true, "bare_ionisation_energy_eV": 6.28, "bare_electron_affinity_eV": 4.11}, "film": {"formula": "CeO2", "space_group": "Fm-3m", "lattice_lengths_A": [5.422, 5.422, 5.422], "face": "(110)", "cells_in_the_ending": 1, "outer_planes_before_relaxing": "CeO₂, CeO₂ at 1.9 Å", "on_the_relaxed_bare_face": "each element's outermost atom lies at a depth of 0.0 Å for O and 0.1 Å for Ce", "note": "The lattice lengths are the unstrained crystal's, and the bare levels the strained film's.", "hse06_gap_eV": 3.48, "r2scan_rvv10_gap_without_spin_orbit_coupling_eV": 2.23, "spin_orbit_coupling_included": true, "bare_ionisation_energy_eV": 6.17, "bare_electron_affinity_eV": 2.7}, "fit": "2 cells of CeO₂(110) on 1 of Bi₂In₄S₉(001), with [1-10] along [010], in 43.7 Å² and 120 atoms; the film is strained by +2.6% and +2.4% in the plane and −2.0% along its normal", "values": {"valence_offset_eV": -1.69, "conduction_offset_eV": -0.39, "work_of_separation_J_per_m2": 1.16, "shortest_distance_across_A": 2.25, "interface_dipole_eV": -1.8, "alignment": "staggered (type II), with the lower conduction edge in CeO₂ and the higher valence edge in Bi₂In₄S₉"}, "standard_errors": {}, "definitions": {"valence_offset_eV": "The film's valence edge less the substrate's.", "conduction_offset_eV": "The film's conduction edge less the substrate's.", "work_of_separation_J_per_m2": "The energy to part the interface into two relaxed slabs, with the film still strained.", "shortest_distance_across_A": "The shortest distance between an atom of the substrate and one of the film.", "interface_dipole_eV": "How far joining raises the film's levels against the substrate's, from where a common vacuum level puts them."}, "search": ["the learned potential PET-MAD, with D3's dispersion, relaxed 30 placings of 3 pairs of endings, and has a work of separation of 1.22 J/m² for this one", "Bi₂In₄S₉ ends, before relaxing and in one cell of its face, in Bi, InS₂ at 0.3 Å, S at 0.7 Å, S at 2.6 Å", "CeO₂ ends, before relaxing and in one cell of its face, in CeO₂, CeO₂ at 1.9 Å"], "other_endings": ["in the same DFT with Bi₂In₄S₉ ending in S, BiS at 0.4 Å, In at 0.8 Å, S at 1.8 Å, which ranks 0.32 J/m² behind: valence offset −1.52 eV, conduction offset −0.22 eV, dipole −1.79 eV and work of separation 0.81 J/m², with a bare ionisation energy of 6.45 eV for Bi₂In₄S₉ and O–In nearest across (its joined cell's furthest atom, of Bi, moved 1.27 Å; less sure, for a rearranged joined cell)", "in the same DFT with Bi₂In₄S₉ ending in Bi, S at 0.3 Å, S at 2.6 Å, InS at 3.0 Å (the cut goes through a plane of InS₂, and leaves it partly filled, with S), which ranks 0.71 J/m² behind: valence offset −2.20 eV, conduction offset −0.90 eV, dipole −0.75 eV and work of separation 0.50 J/m², with a bare ionisation energy of 4.72 eV for Bi₂In₄S₉ and O–Bi nearest across (its joined cell's furthest atom, of Bi, moved 1.80 Å; less sure, for states deep in a bare slab's gap, a rearranged joined cell, a rearranged bare slab and an unsettled relaxation)"], "bonding": "shortest distance across 2.25 Å (O–In, the film's atom first); contacts within 1.17 times their covalent radii and 0.7 Å of both atoms' shortest: O–In 2.3 per nm² at 2.25 Å, O–Bi 2.3 per nm² at 2.41 Å, Ce–S 6.9 per nm² at 2.79–3.00 Å", "structure": {"cell_A": [[3.925, 0.0, 0.0], [0.0, 11.127, 0.0], [0.0, 0.0, 64.0]], "symbols": "In S S S In S In Bi S S S S Bi In S In S S S In Bi S S In S S In S S Bi In S S S In S In Bi S S S S Bi In S In S S S In Bi S S In S S In S S Bi Ce O O Ce O O Ce O O Ce O O Ce O O Ce O O Ce O O Ce O O Ce O O Ce O O Ce O O Ce O O Ce O O Ce O O Ce O O Ce O O Ce O O Ce O O Ce O O Ce O O", "substrate_atoms": 60, "positions_from_the_learned_potential_A": [[1.53, 2.41, 7.53], [2.25, 0.04, 7.09], [3.44, 3.93, 7.51], [0.83, 8.09, 8.84], [0.33, 10.59, 8.73], [0.98, 1.74, 9.88], [3.09, 3.48, 10.35], [2.8, 7.76, 10.69], [2.9, 10.3, 10.92], [1.1, 5.03, 11.04], [2.94, 2.37, 12.66], [0.98, 8.26, 13.0], [0.98, 10.91, 13.18], [0.98, 3.94, 13.48], [2.94, 5.41, 14.51], [2.94, 7.96, 14.9], [2.94, 10.6, 14.98], [0.98, 2.64, 15.83], [0.98, 7.98, 16.5], [2.94, 3.93, 16.62], [0.98, 10.96, 18.38], [2.94, 5.21, 18.71], [2.94, 1.67, 18.72], [0.98, 6.85, 18.75], [2.94, 8.85, 19.1], [0.98, 10.97, 20.96], [2.94, 1.84, 21.31], [0.98, 7.02, 21.34], [0.98, 3.49, 21.36], [2.94, 8.86, 21.69], [0.98, 4.77, 23.44], [2.94, 0.72, 23.56], [2.94, 6.06, 24.23], [0.98, 9.23, 25.08], [0.98, 0.73, 25.17], [0.98, 3.29, 25.55], [2.94, 4.76, 26.58], [2.94, 8.91, 26.88], [2.94, 0.43, 27.06], [0.98, 6.32, 27.4], [2.94, 3.59, 28.86], [0.98, 9.48, 29.2], [0.98, 1.0, 29.38], [0.98, 5.15, 29.68], [2.94, 6.63, 30.71], [2.94, 9.18, 31.09], [2.94, 0.69, 31.18], [0.98, 3.85, 32.03], [0.98, 9.19, 32.7], [2.94, 5.14, 32.82], [0.97, 0.97, 34.93], [2.94, 6.36, 34.9], [2.94, 2.79, 35.27], [0.98, 8.05, 34.92], [2.94, 9.94, 35.36], [0.97, 0.86, 37.54], [2.94, 3.34, 37.86], [0.97, 7.98, 37.52], [0.98, 4.77, 37.85], [2.94, 9.72, 38.1], [2.95, 9.61, 56.78], [0.98, 8.3, 56.91], [0.97, 10.89, 56.91], [0.98, 1.27, 55.24], [2.94, 11.0, 55.1], [2.94, 8.23, 55.1], [2.94, 9.62, 53.17], [0.98, 8.23, 53.22], [0.98, 11.0, 53.22], [0.98, 1.27, 51.36], [2.94, 11.01, 51.36], [2.94, 8.23, 51.36], [2.94, 9.62, 49.48], [0.98, 8.23, 49.48], [0.98, 11.01, 49.48], [0.98, 1.27, 47.6], [2.94, 11.01, 47.6], [2.94, 8.23, 47.6], [2.94, 9.62, 45.73], [0.98, 8.23, 45.72], [0.98, 11.01, 45.73], [0.97, 1.26, 43.9], [2.94, 11.03, 43.87], [2.94, 8.23, 43.85], [2.94, 9.59, 41.93], [0.97, 8.16, 41.96], [0.98, 10.97, 42.01], [0.98, 1.28, 40.28], [2.94, 11.1, 40.18], [2.93, 8.29, 40.06], [2.95, 4.05, 56.78], [0.98, 2.74, 56.91], [0.97, 5.33, 56.91], [0.98, 6.83, 55.24], [2.94, 5.44, 55.1], [2.94, 2.66, 55.1], [2.94, 4.05, 53.17], [0.98, 2.67, 53.22], [0.98, 5.43, 53.22], [0.98, 6.84, 51.36], [2.94, 5.45, 51.36], [2.94, 2.66, 51.36], [2.94, 4.06, 49.48], [0.98, 2.67, 49.48], [0.98, 5.44, 49.48], [0.98, 6.84, 47.6], [2.94, 5.45, 47.6], [2.94, 2.66, 47.6], [2.94, 4.06, 45.73], [0.98, 2.67, 45.72], [0.98, 5.44, 45.73], [0.97, 6.84, 43.89], [2.94, 5.47, 43.85], [2.94, 2.68, 43.84], [2.94, 4.11, 41.93], [0.98, 2.64, 41.94], [0.98, 5.38, 42.02], [0.99, 6.76, 40.19], [2.94, 5.63, 40.3], [2.94, 2.64, 39.91]], "relaxed_positions_A": [[1.53, 2.41, 7.53], [2.25, 0.04, 7.09], [3.44, 3.93, 7.51], [0.83, 8.09, 8.84], [0.33, 10.59, 8.73], [0.98, 1.74, 9.88], [3.09, 3.48, 10.35], [2.8, 7.76, 10.69], [2.9, 10.3, 10.92], [1.1, 5.03, 11.04], [2.94, 2.37, 12.66], [0.98, 8.26, 13.0], [0.98, 10.91, 13.18], [0.98, 3.94, 13.48], [2.94, 5.41, 14.51], [2.94, 7.96, 14.9], [2.94, 10.6, 14.98], [0.98, 2.64, 15.83], [0.98, 7.98, 16.5], [2.94, 3.93, 16.62], [0.98, 10.96, 18.38], [2.94, 5.21, 18.71], [2.94, 1.67, 18.72], [0.98, 6.85, 18.75], [2.94, 8.85, 19.1], [0.98, 10.97, 20.96], [2.94, 1.84, 21.31], [0.98, 7.02, 21.34], [0.98, 3.49, 21.36], [2.94, 8.86, 21.69], [0.98, 4.77, 23.44], [2.94, 0.72, 23.56], [2.94, 6.06, 24.23], [0.98, 9.23, 25.08], [0.98, 0.73, 25.17], [0.98, 3.29, 25.55], [2.94, 4.76, 26.58], [2.94, 8.91, 26.88], [2.94, 0.43, 27.06], [0.98, 6.32, 27.4], [2.94, 3.59, 28.86], [0.98, 9.48, 29.2], [0.98, 1.0, 29.38], [0.98, 5.15, 29.68], [2.94, 6.63, 30.71], [2.94, 9.18, 31.09], [2.94, 0.69, 31.18], [0.98, 3.85, 32.03], [0.98, 9.19, 32.7], [2.94, 5.14, 32.82], [0.98, 0.98, 34.86], [2.94, 6.38, 34.92], [2.94, 2.81, 35.19], [0.98, 8.05, 34.9], [2.94, 9.98, 35.37], [0.98, 0.97, 37.51], [2.94, 3.22, 37.81], [0.98, 7.97, 37.52], [0.98, 4.68, 38.0], [2.94, 9.7, 38.09], [2.95, 9.58, 56.8], [0.98, 8.27, 56.93], [0.97, 10.86, 56.92], [0.98, 1.23, 55.25], [2.94, 10.97, 55.11], [2.94, 8.2, 55.11], [2.94, 9.59, 53.18], [0.98, 8.2, 53.24], [0.98, 10.96, 53.24], [0.98, 1.24, 51.37], [2.94, 10.98, 51.37], [2.94, 8.19, 51.37], [2.94, 9.59, 49.49], [0.98, 8.2, 49.49], [0.98, 10.98, 49.5], [0.98, 1.24, 47.62], [2.94, 10.98, 47.62], [2.94, 8.19, 47.62], [2.94, 9.59, 45.74], [0.98, 8.2, 45.74], [0.98, 10.98, 45.74], [0.98, 1.24, 43.9], [2.94, 11.0, 43.88], [2.94, 8.2, 43.86], [2.94, 9.56, 41.94], [0.98, 8.14, 41.97], [0.98, 10.95, 42.01], [0.98, 1.26, 40.28], [2.94, 11.08, 40.19], [2.94, 8.29, 40.05], [2.95, 4.01, 56.8], [0.98, 2.71, 56.93], [0.97, 5.3, 56.92], [0.98, 6.8, 55.25], [2.94, 5.41, 55.11], [2.94, 2.63, 55.11], [2.94, 4.02, 53.18], [0.98, 2.63, 53.24], [0.98, 5.4, 53.24], [0.98, 6.8, 51.37], [2.94, 5.42, 51.37], [2.94, 2.63, 51.37], [2.94, 4.02, 49.49], [0.98, 2.63, 49.49], [0.98, 5.41, 49.5], [0.98, 6.8, 47.62], [2.94, 5.42, 47.62], [2.94, 2.63, 47.62], [2.94, 4.02, 45.74], [0.98, 2.63, 45.74], [0.98, 5.41, 45.74], [0.98, 6.8, 43.88], [2.94, 5.43, 43.87], [2.94, 2.65, 43.86], [2.94, 4.08, 41.93], [0.98, 2.62, 41.96], [0.98, 5.35, 42.03], [0.98, 6.74, 40.17], [2.94, 5.63, 40.33], [2.94, 2.6, 39.97]], "largest_force_eV_per_A": 0.021}, "notes_on_the_results": {"warnings": ["The comparison with measurements had no search of the whole zone, and took every spin–orbit shift from r²SCAN, so it doesn't test how the edges of Bi₂In₄S₉ are found here."]}, "run_times": ["structure search with the learned potential PET-MAD and D3 (120 atoms): 341 s on 16 vCPUs (AMD EPYC).", "r²SCAN+rVV10 potentials and edges of a bulk crystal in our DFT code (30 atoms): 28 s on 16 vCPUs (AMD EPYC).", "HSE06 band edges of a bulk crystal in our DFT code (30 atoms): 12 s on 60 vCPUs (AMD EPYC).", "r²SCAN+rVV10 potentials and edges of a bulk crystal in our DFT code (3 atoms): 14 s on 16 vCPUs (AMD EPYC).", "HSE06 band edges of a bulk crystal in our DFT code (3 atoms): 74 s on 16 vCPUs (AMD EPYC).", "r²SCAN+rVV10 relaxation of a slab in our DFT code, 7 runs (60 to 120 atoms): 504 to 5,366 s each on 16 vCPUs (AMD EPYC, Intel Xeon).", "r²SCAN+rVV10 single point of a slab in our DFT code, 4 runs (60 to 120 atoms): 152 to 3,660 s each on 16 vCPUs (AMD EPYC, Intel Xeon).", "r²SCAN+rVV10 relaxation of a slab in our DFT code, 3 runs (60 atoms): 45 to 57 s each on 16 vCPUs (AMD EPYC).", "r²SCAN+rVV10 single point of a slab in our DFT code, 3 runs (60 atoms): 28 to 56 s each on 16 vCPUs (AMD EPYC, Intel Xeon).", "HSE06 band edges of Bi₂In₄S₉, at listed points and over the zone, in our DFT code (30 atoms): 33 s on 16 vCPUs (AMD EPYC).", "HSE06 band edges of Bi₂In₄S₉ over the zone, without and with spin–orbit coupling, each started from r²SCAN, in our DFT code (30 atoms): 1,197 s on 16 vCPUs (Intel Xeon).", "HSE06 band edges of CeO₂, at listed points and over the zone, in our DFT code (3 atoms): 7 s on 16 vCPUs (AMD EPYC)."]}